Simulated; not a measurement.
{"material": "Fm-3m PbSe(111) on P-3m1 Ge₂Sb₂Te₅(0001)", "family": "junctions of semiconductors and insulators", "design": {"substrate": "Ge2Sb2Te5", "film": "PbSe", "fit": 1}, "method": "One abrupt interface between two stoichiometric slabs in vacuum, at 0 K, with the film strained to the substrate. Indices are on the axes of each space group's standard setting. Each crystal was relaxed beforehand in r²SCAN+rVV10 in VASP. The learned potential PET-MAD ranked its faces and endings, and with D3 chose the arrangement, and but for magnetic metals and some other magnets set the film's thinning and inner displacements and each slab's far face, which DFT holds as they are. r²SCAN+rVV10 in our DFT code (PAW, 480 eV, dipole correction) relaxed up to 6 Å on each side of the interface, and the same atoms of each slab alone, for up to three pairs of endings. The values are those of the pair with the highest work of separation less the cost of its two cuts, which is the potential's less what the bare slabs gain in DFT. Band edges are those of the unstrained bulk crystals in HSE06, plus any spin–orbit shift, lined up by the atoms' potentials in each slab's middle, and followed to the interface along any field there. The spin–orbit shifts of Ge₂Sb₂Te₅ and PbSe are HSE06's own, on that build. They're how far the whole zone's edges move, against the mean potential, when the coupling is turned on.", "check_against_measurements": {"summary": "The valence offsets were compared with published measurements on 103 pairs, whatever face was measured, and the conduction offsets on 40, many of them derived from measured gaps. They were 0.91 and 0.93 eV off (root mean square). Half of the valence offsets were within 0.38 eV, but 19 missed by over 1 eV, and the worst by 3.9 eV. Sorted afterwards, those with a face that is said to be made neutral by a partly filled plane, or with a warning of a field, did no better than predicting no change, and those with a gap of over 6 eV were about 1.2 eV off. The work and the dipole are unchecked. About a fifth of the library was added after this comparison: most of its magnets, ordered alloys and semimetals, every crystal of over 24 atoms, and those with Pr, Nd or a noble gas.", "properties": {"valence offset": {"bar": "missed, with a mean error in a change of 0.92 eV, against a bar of 0.35 and 1.76 for predicting no change", "least_change_taken_as_resolved": "0.95 eV"}, "conduction offset": {"bar": "missed, with a mean error in a change of 0.70 eV, against a bar of 0.35 and 1.42 for predicting no change", "least_change_taken_as_resolved": "0.95 eV"}}}, "known_limit": "Our DFT code often warns that a k-mesh, which is shifted off Γ, lacks the crystal's symmetry. For 107 bulk crystals with that warning, the HSE06 gaps were within 0.1 eV of VASP's. Its effect on the slabs is untested.", "warnings": ["Ge₂Sb₂Te₅ is a small ordered cell, which stands for a crystal whose mixed atoms are usually disordered. Its gap and band edges may differ from a random one's by a few tenths of an eV.", "Nothing tests how far the two crystals would react in time, or whether this interface could be grown. Other faces, endings or oxygen contents can give very different values."], "caution": "Some of these results are doubtful; see the notes after them.", "substrate": {"formula": "Ge2Sb2Te5", "space_group": "P-3m1", "lattice_lengths_A": [4.243, 4.243, 17.33], "face": "(0001)", "cells_in_the_ending": 1, "outer_planes_before_relaxing": "Te, Sb at 1.7 Å", "on_the_relaxed_bare_face": "each element's outermost atom lies at a depth of 0.0 Å for Te, 1.7 Å for Sb and 5.4 Å for Ge", "hse06_gap_eV": 0.3, "r2scan_rvv10_gap_without_spin_orbit_coupling_eV": 0.37, "spin_orbit_coupling_included": true, "bare_ionisation_energy_eV": 4.68, "bare_electron_affinity_eV": 4.37}, "film": {"formula": "PbSe", "space_group": "Fm-3m", "lattice_lengths_A": [6.145, 6.145, 6.145], "face": "(111)", "cells_in_the_ending": 2, "outer_planes_before_relaxing": "Pb, Se₂ at 1.8 Å", "on_the_relaxed_bare_face": "each element's outermost atom lies at a depth of 0.0 Å for Pb and 1.3 Å for Se", "note": "The lattice lengths are the unstrained crystal's, and the bare levels the strained film's.", "hse06_gap_eV": 0.15, "r2scan_rvv10_gap_without_spin_orbit_coupling_eV": 0.57, "spin_orbit_coupling_included": true, "bare_ionisation_energy_eV": 4.01, "bare_electron_affinity_eV": 3.86}, "fit": "2 cells of PbSe(111) on 2 of Ge₂Sb₂Te₅(0001), with [1-10] along [11-20], in 31.2 Å² and 64 atoms; the film is strained by −2.4% and −2.4% in the plane and +3.0% along its normal", "values": {"valence_offset_eV": null, "conduction_offset_eV": null, "work_of_separation_J_per_m2": 0.35, "shortest_distance_across_A": 3.47, "interface_dipole_eV": null, "alignment": null}, "standard_errors": {"valence_offset_eV": null, "conduction_offset_eV": null, "interface_dipole_eV": null}, "definitions": {"valence_offset_eV": "The film's valence edge less the substrate's.", "conduction_offset_eV": "The film's conduction edge less the substrate's.", "work_of_separation_J_per_m2": "The energy to part the interface into two relaxed slabs, with the film still strained.", "shortest_distance_across_A": "The shortest distance between an atom of the substrate and one of the film.", "interface_dipole_eV": "How far joining raises the film's levels against the substrate's, from where a common vacuum level puts them.", "standard_errors": "Rough allowances for tied endings, a field in a slab, charge in r²SCAN's bands or a semimetal's gap on the k-mesh. They aren't statistical, and leave out the method's own error."}, "search": ["the learned potential PET-MAD, with D3's dispersion, relaxed 32 placings, and has a work of separation of 0.40 J/m² for this one", "Ge₂Sb₂Te₅ ends, before relaxing and in one cell of its face, in Te, Sb at 1.7 Å", "PbSe(111) is made neutral by a partly filled outer plane, and ends, before relaxing and in 2 cells of its face, in Pb, Se₂ at 1.8 Å"], "other_endings": [], "bonding": "shortest distance across 3.47 Å (Pb–Te, the film's atom first); contacts within 1.17 times their covalent radii and 0.7 Å of both atoms' shortest: none", "structure": {"cell_A": [[4.243, 0.0, 0.0], [0.0, 7.35, 0.0], [0.0, 0.0, 72.0]], "symbols": "Te Sb Te Ge Te Ge Te Sb Te Te Sb Te Ge Te Ge Te Sb Te Te Sb Te Ge Te Ge Te Sb Te Te Sb Te Ge Te Ge Te Sb Te Pb Se Se Pb Pb Se Se Pb Pb Se Se Pb Pb Se Se Pb Pb Se Se Pb Pb Se Se Pb Pb Se Se Pb", "substrate_atoms": 36, "positions_from_the_learned_potential_A": [[2.12, 1.23, 6.58], [0.01, 0.0, 8.29], [0.0, 2.45, 10.3], [2.12, 1.22, 11.96], [0.0, 0.0, 13.68], [4.24, 2.45, 15.4], [2.12, 1.22, 17.06], [0.0, 0.0, 19.09], [4.24, 2.45, 20.79], [2.12, 1.22, 23.9], [0.0, 0.0, 25.61], [4.24, 2.45, 27.63], [2.12, 1.22, 29.29], [0.0, 0.0, 31.01], [4.24, 2.45, 32.73], [2.12, 1.22, 34.43], [4.24, 0.0, 36.34], [4.24, 2.41, 38.14], [0.0, 4.9, 6.58], [2.13, 3.68, 8.29], [2.12, 6.13, 10.3], [0.0, 4.9, 11.96], [2.12, 3.67, 13.68], [2.12, 6.12, 15.4], [0.0, 4.9, 17.06], [2.12, 3.67, 19.09], [2.12, 6.12, 20.79], [0.0, 4.9, 23.9], [2.12, 3.67, 25.61], [2.12, 6.12, 27.63], [0.0, 4.9, 29.29], [2.12, 3.67, 31.01], [2.12, 6.12, 32.73], [4.24, 4.91, 34.41], [2.12, 3.65, 36.45], [2.12, 6.16, 38.09], [2.13, 5.99, 65.42], [2.13, 3.7, 63.89], [0.0, 7.3, 64.03], [2.13, 1.2, 62.0], [0.0, 4.85, 62.19], [2.12, 6.16, 60.2], [0.0, 2.41, 60.29], [2.12, 3.67, 58.42], [4.24, 7.35, 58.42], [2.12, 1.22, 56.59], [4.24, 4.9, 56.59], [2.12, 6.12, 54.76], [4.24, 2.45, 54.76], [2.12, 3.67, 52.94], [4.24, 7.35, 52.94], [2.12, 1.22, 51.11], [4.24, 4.9, 51.11], [2.12, 6.12, 49.28], [4.24, 2.45, 49.28], [2.12, 3.67, 47.46], [4.24, 7.35, 47.46], [2.12, 1.25, 45.66], [4.24, 4.87, 45.72], [2.12, 6.19, 43.69], [0.0, 2.44, 43.86], [2.12, 3.66, 41.98], [4.24, 0.02, 42.03], [0.0, 4.99, 40.55]], "relaxed_positions_A": [[2.12, 1.23, 6.58], [0.01, 0.0, 8.29], [0.0, 2.45, 10.3], [2.12, 1.22, 11.96], [0.0, 0.0, 13.68], [4.24, 2.45, 15.4], [2.12, 1.22, 17.06], [0.0, 0.0, 19.09], [4.24, 2.45, 20.79], [2.12, 1.22, 23.9], [0.0, 0.0, 25.61], [4.24, 2.45, 27.63], [2.12, 1.22, 29.29], [0.0, 0.0, 31.01], [4.24, 2.45, 32.73], [2.12, 1.24, 34.41], [4.24, 0.03, 36.37], [4.24, 2.42, 38.18], [0.0, 4.9, 6.58], [2.13, 3.68, 8.29], [2.12, 6.13, 10.3], [0.0, 4.9, 11.96], [2.12, 3.67, 13.68], [2.12, 6.12, 15.4], [0.0, 4.9, 17.06], [2.12, 3.67, 19.09], [2.12, 6.12, 20.79], [0.0, 4.9, 23.9], [2.12, 3.67, 25.61], [2.12, 6.12, 27.63], [0.0, 4.9, 29.29], [2.12, 3.67, 31.01], [2.12, 6.12, 32.73], [4.24, 4.9, 34.43], [2.12, 3.68, 36.48], [2.12, 6.19, 38.12], [2.13, 5.99, 65.39], [2.13, 3.7, 63.86], [0.0, 7.3, 64.01], [2.13, 1.21, 61.97], [0.0, 4.85, 62.16], [2.12, 6.17, 60.17], [0.0, 2.41, 60.27], [2.12, 3.67, 58.39], [4.24, 7.35, 58.39], [2.12, 1.22, 56.57], [4.24, 4.9, 56.57], [2.12, 6.12, 54.74], [4.24, 2.45, 54.74], [2.12, 3.67, 52.91], [4.24, 7.35, 52.91], [2.12, 1.22, 51.08], [4.24, 4.9, 51.08], [2.12, 6.12, 49.26], [4.24, 2.45, 49.26], [2.12, 3.67, 47.43], [4.24, 7.35, 47.43], [2.12, 1.23, 45.6], [4.24, 4.88, 45.65], [2.12, 6.19, 43.69], [-0.0, 2.46, 43.89], [2.12, 3.62, 41.93], [4.24, 0.04, 41.99], [-0.0, 5.0, 40.59]], "largest_force_eV_per_A": 0.039}, "notes_on_the_results": {"warnings": ["Spin–orbit coupling may close or invert Ge₂Sb₂Te₅'s gap, so its edges may be out by a few tenths of an eV.", "PbSe's bare levels, and so the dipole, are those of its partly filled plane, and may be far from a real surface's. So may the line-up, where the crystals hardly bond.", "Spin–orbit coupling may close or invert PbSe's gap, so its edges may be out by a few tenths of an eV.", "The comparison with measurements had no search of the whole zone, and took every spin–orbit shift from r²SCAN, so it doesn't test how the edges of Ge₂Sb₂Te₅ and PbSe are found here."], "why_null": "Values of valence_offset_eV, conduction_offset_eV, interface_dipole_eV and alignment that aren't known to be sound are left out."}, "run_times": ["structure search with the learned potential PET-MAD and D3 (64 atoms): 100 s on 16 vCPUs (AMD EPYC).", "r²SCAN+rVV10 potentials and edges of a bulk crystal in our DFT code, 2 runs (2 to 9 atoms): 4 to 9 s each on 16 vCPUs (AMD EPYC).", "HSE06 band edges of a bulk crystal in our DFT code, 2 runs (2 to 9 atoms): 6 to 17 s each on 16 vCPUs (AMD EPYC).", "r²SCAN+rVV10 relaxation of a slab in our DFT code, 3 runs (28 to 64 atoms): 36 to 143 s each on 16 vCPUs (AMD EPYC, Intel Xeon).", "r²SCAN+rVV10 single point of a slab in our DFT code, 3 runs (28 to 64 atoms): 23 to 301 s each on 16 vCPUs (AMD EPYC, Intel Xeon).", "HSE06 band edges of Ge₂Sb₂Te₅, at listed points and over the zone, in our DFT code (9 atoms): 21 s on 16 vCPUs (Intel Xeon).", "HSE06 band edges of Ge₂Sb₂Te₅ over the zone, without and with spin–orbit coupling, each started from r²SCAN, in our DFT code (9 atoms): 351 s on 16 vCPUs (Intel Xeon).", "HSE06 band edges of PbSe, at listed points and over the zone, in our DFT code (2 atoms): 9 s on 16 vCPUs (Intel Xeon).", "HSE06 band edges of PbSe over the zone, without and with spin–orbit coupling, each started from r²SCAN, in our DFT code (2 atoms): 41 s on 16 vCPUs (Intel Xeon)."]}